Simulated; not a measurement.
{"formula": "CaB2S4", "space_group": "Cccm", "property": "phonon spectrum", "method": {"name": "harmonic phonons by finite displacements in r²SCAN", "program": "The DFT code for the forces and phonopy 4.13 for the interpolation, with our own scripts for the force constants and sums", "known_error": "In our tests of r²SCAN on insulators without moments, the highest optical frequency at Γ, without any longitudinal shift, was typically 1.3% from the measured one (91 crystals) and the entropy at 298 K 1.2% (62), with nine in ten within about 6 and 4%, but one soft polar mode was 30% too low."}, "notes": ["The force constants are from frozen waves at 6 distinct wavevectors, on a superlattice that is at least 10 Å across.", "The LO–TO splitting is from Born charges and ε∞ found by perturbation theory with r²SCAN.", "The sums over the modes are given whether or not the crystal survives to each temperature, and leave out anharmonicity and thermal expansion.", "An instability between the calculated wavevectors could be missed, as could a weak one to a uniform strain.", "The Debye temperature is that of a Debye spectrum with the same mean frequency, and can lie far from the usual one, which rests on the sound waves.", "The dispersion's lines are in the reciprocal axes of the conventional cell, and run from Γ up to the wave that doubles the primitive cell. A point with * is interpolated, which is least sure for the lowest branches, and can make a real mode imaginary. At ζ = 0 the longitudinal modes have their shift for that direction.", "Wavevectors q are in the reciprocal axes of the conventional cell. After ≡ comes the shortest equivalent one.", "The remaining notes are on the crystal's structure and ground state.", "The gap in r²SCAN is typically 20 to 30% too narrow, by our tests."], "values": {"has_imaginary_modes": false, "highest_frequency_cm-1": 801, "optical_frequencies_at_gamma_cm-1": [88, 94, 96, 113, 131, 143, 169, 172, 176, 176, 210, 232, 255, 260, 267, 272, 280, 283, 288, 291, 293, 379, 380, 387, 389, 429, 431, 574, 575, 576, 577, 608, 609, 677, 681, 684, 703, 789, 800], "frequencies_at_zone_boundary_cm-1": {"q = (0, 0, 1/2)": [49, 49, 55, 55, 96, 96, 117, 117, 145, 145, 178, 178, 214, 214, 243, 243, 276, 276, 277, 277, 282, 282, 290, 290, 384, 384, 384, 384, 430, 430, 575, 575, 576, 576, 608, 608, 682, 682, 702, 702, 795, 795], "q = (1, 0, 0) ≡ (0, 1, 0)": [91, 91, 111, 117, 121, 124, 125, 127, 142, 144, 174, 184, 185, 209, 254, 256, 256, 257, 260, 260, 264, 272, 273, 297, 375, 380, 389, 397, 426, 429, 574, 576, 577, 579, 611, 612, 682, 706, 706, 707, 801, 801], "q = (1/2, 1/2, 1/2)": [93, 113, 115, 129, 142, 145, 145, 163, 164, 175, 188, 189, 189, 194, 214, 218, 230, 236, 261, 263, 265, 275, 325, 328, 329, 331, 419, 421, 422, 423, 599, 601, 601, 602, 658, 669, 677, 677, 723, 729, 731, 743], "q = (1/2, 1/2, 0)": [94, 98, 110, 129, 146, 150, 154, 163, 165, 168, 186, 190, 194, 194, 213, 214, 231, 234, 259, 260, 269, 276, 326, 328, 329, 331, 417, 420, 423, 426, 599, 601, 601, 602, 658, 670, 678, 678, 716, 722, 737, 753], "q = (1, 0, 1/2) ≡ (0, 1, 1/2)": [103, 103, 115, 115, 117, 117, 123, 123, 150, 150, 176, 176, 190, 190, 254, 254, 260, 260, 261, 261, 266, 266, 285, 285, 378, 378, 393, 393, 427, 427, 575, 575, 578, 578, 611, 611, 696, 696, 706, 706, 799, 799]}, "dispersion_cm-1": {"(ζ, 0, 0)": {"ζ = 0": [0, 0, 0, 88, 94, 96, 113, 143, 148, 169, 172, 176, 176, 210, 232, 255, 260, 267, 273, 280, 283, 288, 291, 293, 379, 380, 387, 389, 429, 431, 574, 575, 576, 577, 609, 668, 677, 681, 703, 733, 789, 800], "ζ = 1/2*": [96, 111, 116, 117, 134, 148, 153, 164, 167, 174, 186, 187, 189, 196, 208, 225, 225, 234, 256, 263, 271, 274, 327, 328, 328, 331, 417, 419, 422, 426, 599, 601, 601, 601, 664, 665, 676, 680, 713, 722, 738, 755], "ζ = 1": [91, 91, 111, 117, 121, 124, 125, 127, 142, 144, 174, 184, 185, 209, 254, 256, 256, 257, 260, 260, 264, 272, 273, 297, 375, 380, 389, 397, 426, 429, 574, 576, 577, 579, 611, 612, 682, 706, 706, 707, 801, 801]}, "(0, ζ, 0)": {"ζ = 0": [0, 0, 0, 88, 94, 96, 113, 131, 143, 172, 176, 176, 210, 211, 232, 255, 260, 267, 272, 283, 286, 288, 291, 293, 379, 380, 387, 390, 429, 431, 574, 575, 576, 577, 608, 610, 677, 684, 703, 704, 789, 800], "ζ = 1/2*": [50, 60, 94, 104, 108, 113, 115, 130, 148, 151, 174, 178, 193, 211, 244, 254, 261, 262, 268, 271, 276, 280, 281, 295, 377, 383, 384, 394, 427, 430, 574, 576, 577, 578, 610, 611, 680, 697, 704, 705, 795, 801], "ζ = 1": [91, 91, 111, 117, 121, 124, 125, 127, 142, 144, 174, 184, 185, 209, 254, 256, 256, 257, 260, 260, 264, 272, 273, 297, 375, 380, 389, 397, 426, 429, 574, 576, 577, 579, 611, 612, 682, 706, 706, 707, 801, 801]}, "(0, 0, ζ)": {"ζ = 0": [0, 0, 0, 88, 94, 96, 113, 131, 143, 169, 172, 176, 210, 216, 232, 255, 260, 267, 272, 280, 288, 291, 291, 293, 379, 380, 387, 389, 429, 431, 574, 575, 576, 577, 608, 609, 681, 684, 702, 703, 789, 800], "ζ = 1/4*": [24, 28, 50, 73, 78, 107, 123, 130, 130, 161, 174, 178, 212, 216, 235, 251, 266, 271, 274, 279, 286, 289, 290, 291, 381, 382, 386, 387, 429, 430, 575, 575, 576, 577, 608, 608, 681, 683, 702, 703, 791, 799], "ζ = 1/2": [49, 49, 55, 55, 96, 96, 117, 117, 145, 145, 178, 178, 214, 214, 243, 243, 276, 276, 277, 277, 282, 282, 290, 290, 384, 384, 384, 384, 430, 430, 575, 575, 576, 576, 608, 608, 682, 682, 702, 702, 795, 795]}}, "density_of_states": {"bin_width_cm-1": 50, "percent_of_modes": [0, 4, 13, 15, 11, 8, 8, 3, 8, 0, 0, 9, 4, 8, 5, 4, 0]}, "mean_frequency_cm-1": 357, "mean_frequency_by_element_cm-1": {"Ca": 157, "B": 603, "S": 283}, "debye_temperature_of_the_mean_frequency_K": 684, "widest_gap_cm-1": 143, "branch_groups": [{"branches": 30, "range_cm-1": [0, 431], "kinetic_energy_percent": {"S": 75, "Ca": 20}}, {"branches": 12, "range_cm-1": [574, 801], "kinetic_energy_percent": {"B": 87, "S": 13}}], "zero_point_energy_meV_per_atom": 66.4, "vibrational_free_energy_meV_per_atom": {"50 K": 66, "100 K": 65, "200 K": 55, "298 K": 38, "600 K": -49, "1000 K": -221}, "vibrational_entropy_J_per_K_mol_atoms": {"50 K": 1.1, "100 K": 4.9, "200 K": 13.1, "298 K": 19.9, "600 K": 34.9, "1000 K": 47.0}, "isochoric_heat_capacity_J_per_K_mol_atoms": {"50 K": 2.9, "100 K": 8.4, "200 K": 15.3, "298 K": 19.1, "600 K": 23.1, "1000 K": 24.2}, "isochoric_specific_heat_at_298_K_J_per_g_K": 0.702, "mean_on_site_force_constant_N_per_m": {"Ca": 65, "B": 251, "S": 190}, "rms_displacement_along_one_axis_at_298_K_Å": {"Ca": 0.104, "B": 0.086, "S": 0.086}, "rms_displacement_along_one_axis_at_0_K_Å": {"Ca": 0.055, "B": 0.058, "S": 0.05}, "rms_displacement_by_axis_at_298_K_Å": {"Ca": {"a": 0.116, "b": 0.098, "c": 0.097}, "B": {"a": 0.075, "b": 0.091, "c": 0.091}, "S": {"a": 0.078, "b": 0.09, "c": 0.09}}}, "structure": {"cell": {"a": 5.179, "b": 9.852, "c": 9.879}, "sites": [["Ca", "4a", 0, 0, 0.25], ["B", "8l", 0.0004, 0.2549, 0], ["S", "8k", 0.25, 0.25, 0.1454], ["S", "8l", 0.2427, 0.8955, 0]], "relaxed_in": "r²SCAN", "starting_structure": "a guess, made by putting other elements into another crystal's structure, and relaxing or resizing it with learned potentials"}, "ground_state": {"method": "r²SCAN", "program": "dft", "energy_above_hull_meV_per_atom": 0, "magnetic_order": "none"}, "notes_on_the_results": {"notes": ["The optical frequencies at Γ are without the shift of the longitudinal modes, which takes none above the highest.", "The zone's boundary is listed only where a wave doubles the cell. The softest mode there has 69% of its kinetic energy on S, 19% on Ca and 11% on B, and moves the atoms mostly along b."]}, "run_times": {"this_property": ["r²SCAN single point (14 atoms, 128 k-points): 15 s on 4 vCPUs (AMD EPYC).", "r²SCAN single point, 57 runs: from 7 s (14 atoms, 128 k-points) to 33 s (28 atoms, 64 k-points) on 16 vCPUs, summing to 15 min.", "r²SCAN DFPT permittivity and Born charges with their ground state (14 atoms, 81 k-points, further k-points of its own for the field's response): 16 s on 16 vCPUs (AMD EPYC).", "phonopy, phonon spectrum and thermal properties from given force constants (14 atoms): 3 s on 4 vCPUs (AMD EPYC).", "phonopy, phonon density of states from given force constants (14 atoms): 2 s on 4 vCPUs (AMD EPYC).", "phonopy, phonon dispersion from given force constants (14 atoms): 2 s on 4 vCPUs (AMD EPYC).", "Together these used 4.0 vCPU-hours."]}}